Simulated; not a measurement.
{"formula": "GdRuO4", "space_group": "P-1", "property": "Bader charges", "method": {"name": "r²SCAN, with Bader's analysis of the density", "program": "our DFT code", "known_error": "In our tests on over 100 crystals, our DFT code's and VASP's mean charges of an element differed by 0.01 e in the median, and by about 0.3 e at most, in perchlorates, where our DFT code's match a calculation with all the electrons."}, "notes": ["Sites are numbered by element in the order of the structure's list, and are given only where an element's atoms differ by 0.05 e or more.", "A Bader charge is not an oxidation state: in a salt it's usually smaller, and in an alloy it also counts how the atoms share the space.", "Our own script averages the atoms' charges, and gives any maximum of the density on a bond between two like atoms of a non-metal or metalloid to those atoms.", "The remaining notes are on the crystal's structure and ground state.", "r²SCAN can choose the wrong magnetic order, or give one to a crystal that really has none."], "caution": "The crystal's structure or ground state is in some doubt; see the notes after the results.", "values": {"mean_charges_e": {"Gd": 2.21, "Ru": 2.15, "O": -1.09}, "charges_of_unlike_sites_e": {"O1": -1.15, "O2": -1.21, "O3": -0.99, "O4": -1.05, "O5": -1.01, "O6": -1.02, "O7": -1.09, "O8": -1.21}, "mean_basin_volumes_Å3": {"Gd": 14.2, "Ru": 9.9, "O": 12.4}}, "structure": {"cell": {"a": 5.373, "b": 7.443, "c": 7.484, "alpha": 79.84, "beta": 87.46, "gamma": 89.53}, "sites": [["Gd", "2i", 0.2023, 0.4013, 0.3244], ["Gd", "2i", 0.2665, 0.8955, 0.3616], ["Ru", "2i", 0.2398, 0.2979, 0.834], ["Ru", "2i", 0.2814, 0.8019, 0.836], ["O", "2i", 0.0233, 0.8758, 0.67], ["O", "2i", 0.0424, 0.3268, 0.6136], ["O", "2i", 0.0871, 0.799, 0.0556], ["O", "2i", 0.1577, 0.5535, 0.8343], ["O", "2i", 0.3694, 0.0532, 0.8273], ["O", "2i", 0.3998, 0.2929, 0.0608], ["O", "2i", 0.4733, 0.629, 0.3094], ["O", "2i", 0.4989, 0.1772, 0.3889]], "relaxed_in": "r²SCAN", "starting_structure": "a guess, made by putting other elements into another crystal's structure, and relaxing or resizing it with learned potentials"}, "ground_state": {"method": "r²SCAN", "program": "our DFT code", "energy_above_hull_meV_per_atom": 0, "magnetic_order": "ferrimagnetic", "kind_of_order_is_decided_in_this_method": false}, "notes_on_the_results": {"notes": ["The remaining notes are on the crystal's structure and ground state.", "The crystal's relaxation began in space group P2_1/c with 24 atoms in the primitive cell, and didn't keep that symmetry.", "The magnetic order is undecided, since the lowest states are too close to rank with confidence.", "The magnetic order is in doubt, since the runs that ranked the orders may have filled the orbitals differently.", "Without a U, the gap in r²SCAN of a compound with moments on an open d shell can be several times too narrow.", "The ground state leaves out spin–orbit coupling, which is strong on Ru, and can change or remove the moments, and with them the order and any gap."]}, "run_times": {"this_property": ["Our DFT code, r²SCAN single point with Bader charges (24 atoms, 128 k-points, spin-polarised): 2.9 min on 16 vCPUs (AMD EPYC)."]}}